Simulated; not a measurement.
{"formula": "CaRh6GeAs3", "space_group": "P-6m2", "property": "orbital make-up of the electronic states", "method": {"name": "r²SCAN, with Löwdin's projections of the states", "program": "our DFT code", "known_error": "In our tests on 61 crystals, our DFT code and VASP agreed within 0.05 eV on a centre and 1 point on a share nine times in ten, but another choice of orbitals often changes a share by 10 to 60% of itself, and typically moves a centre by 0.1 eV, or by 0.3 for an early metal's d and 0.7 for a metal's p."}, "notes": ["Our DFT code projects the states on free atoms' orbitals, made orthogonal by Löwdin's method, and our own script averages over energy, so counts and shares are approximate.", "A shell's centre is the mean energy of the middle 80% of its filled states, over all its element's atoms, and its marks are the means around their 10% and 90% points. Its count includes its share of the bonds, so a formally empty shell has one too.", "Energies are from the Fermi level, and states are counted down to −12 eV, or −17 for Ge 4s, Ge 4p, As 4s and As 4p. A shell may have gaps between its marks, so its centre is a mean and needn't be a level. Weight in a distant band can pull a mark far out, and the centre too.", "Densities of states are of both spins, and are converged to about 5%, except beside narrow peaks and in dips. Those at the Fermi level are averaged over about 0.1 eV, so beside a steep edge they take in its tail.", "The rest of the states lies in shells that aren't named, such as most elements' outer s, or in no orbital, as between the atoms. Most metals' empty p shells aren't projected on, so their neighbours' counts and shares take in part of that weight.", "The empty d shell of Ca is projected on for the shares, and not for the counts.", "The d shell of Ca is wide enough to take in part of the neighbours' states, so its weight at the Fermi level can be too high."], "values": {"filled_shells": {"Rh 4d": {"electrons_per_atom": 8.3, "centre_eV": -2.86, "lower_mark_eV": -5.4, "upper_mark_eV": -1.1}, "Ge 4s": {"electrons_per_atom": 1.4, "centre_eV": -9.85, "lower_mark_eV": -10.6, "upper_mark_eV": -3.3}, "Ge 4p": {"electrons_per_atom": 2.7, "centre_eV": -4.66, "lower_mark_eV": -6.4, "upper_mark_eV": -2.0}, "As 4s": {"electrons_per_atom": 1.6, "centre_eV": -12.25, "lower_mark_eV": -13.4, "upper_mark_eV": -7.4}, "As 4p": {"electrons_per_atom": 3.5, "centre_eV": -4.72, "lower_mark_eV": -6.6, "upper_mark_eV": -1.6}}, "states_at_the_fermi_level_per_eV_per_atom": 0.44, "mean_states_per_eV_per_atom_in_ranges_from_the_fermi_level": {"−1.5 to 0 eV": 0.65, "−0.3 to 0 eV": 0.45, "0 to 0.3 eV": 0.46, "0 to 1.5 eV": 0.44}, "shares_at_the_fermi_level_percent": {"Rh 4d": 71, "As 4p": 16, "Ca 3d": 3, "Ge 4p": 3, "As 4s": 2, "Ge 4s": 1, "the rest": 4}, "states_at_the_fermi_level_per_eV_per_atom_of_its_element": {"Ca 3d": 0.17, "Rh 4d": 0.58, "Ge 4s": 0.033, "Ge 4p": 0.15, "As 4s": 0.033, "As 4p": 0.25}}, "structure": {"cell": {"a": 7.217, "c": 3.77}, "sites": [["Ca", "1a", 0, 0, 0], ["Rh", "3j", 0.536, 0.464, 0], ["Rh", "3k", 0.2002, 0.7998, 0.5], ["Ge", "1c", "1/3", "2/3", 0], ["As", "3k", 0.8114, 0.1886, 0.5]], "relaxed_in": "r²SCAN", "starting_structure": "a guess, made by putting other elements into another crystal's structure, and relaxing or resizing it with learned potentials"}, "ground_state": {"method": "r²SCAN", "program": "our DFT code", "energy_above_hull_meV_per_atom": 0, "magnetic_order": "none"}, "notes_on_the_results": {"notes": ["Within 1.5 eV of the Fermi level the density of states, per eV and atom and averaged over about 0.1 eV, is highest (1.59) at the lower end of that range. Within 1.5 eV of the Fermi level it is lowest (0.19) at +1.05 eV."]}, "run_times": {"this_property": ["Our DFT code, r²SCAN single point with density of states, 2 runs (11 atoms, 360 k-points, 2,057-point k-mesh for the density of states): 44 to 65 s each on 16 vCPUs (Intel Xeon).", "Of these, the runs added for the analysis of the shells (methods run: r²SCAN) used 12 vCPU-minutes.", "Of these, the runs added for the analysis of the Fermi level (methods run: r²SCAN) used 17 vCPU-minutes.", "A calculation may also rest on runs that weren't added for it."]}}